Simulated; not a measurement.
{"material": "Fm-3m Rb₂Se(111) on P-3m1 HfSe₂(0001)", "family": "junctions of semiconductors and insulators", "design": {"substrate": "HfSe2", "film": "Rb2Se", "fit": 1}, "method": "One abrupt interface between two stoichiometric slabs in vacuum, at 0 K, with the film strained to the substrate. Indices are on the axes of each space group's standard setting. Each crystal was relaxed beforehand in r²SCAN+rVV10 in VASP. The learned potential PET-MAD ranked its faces and endings, and with D3 chose the arrangement, and but for magnetic metals and some other magnets set the film's thinning and inner displacements and each slab's far face, which DFT holds as they are. r²SCAN+rVV10 in our DFT code (PAW, 480 eV, dipole correction) relaxed up to 6 Å on each side of the interface, and the same atoms of each slab alone, for up to three pairs of endings. The values are those of the pair with the highest work of separation less the cost of its two cuts, which is the potential's less what the bare slabs gain in DFT. Band edges are those of the unstrained bulk crystals in HSE06, plus any spin–orbit shift from r²SCAN in VASP, lined up by the atoms' potentials in each slab's middle, and followed to the interface along any field there.", "check_against_measurements": {"summary": "The valence offsets were compared with published measurements on 103 pairs, whatever face was measured, and the conduction offsets on 40, many of them derived from measured gaps. They were 0.91 and 0.93 eV off (root mean square). Half of the valence offsets were within 0.38 eV, but 19 missed by over 1 eV, and the worst by 3.9 eV. Sorted afterwards, those with a face that is said to be made neutral by a partly filled plane, or with a warning of a field, did no better than predicting no change, and those with a gap of over 6 eV were about 1.2 eV off. The work and the dipole are unchecked. About a fifth of the library was added after this comparison: most of its magnets, ordered alloys and semimetals, every crystal of over 24 atoms, and those with Pr, Nd or a noble gas.", "properties": {"valence offset": {"bar": "missed, with a mean error in a change of 0.92 eV, against a bar of 0.35 and 1.76 for predicting no change", "least_change_taken_as_resolved": "0.95 eV"}, "conduction offset": {"bar": "missed, with a mean error in a change of 0.70 eV, against a bar of 0.35 and 1.42 for predicting no change", "least_change_taken_as_resolved": "0.95 eV"}}}, "known_limit": "Our DFT code often warns that a k-mesh, which is shifted off Γ, lacks the crystal's symmetry. For 107 bulk crystals with that warning, the HSE06 gaps were within 0.1 eV of VASP's. Its effect on the slabs is untested.", "warnings": ["Nothing tests how far the two crystals would react in time, or whether this interface could be grown. Other faces, endings or oxygen contents can give very different values."], "substrate": {"formula": "HfSe2", "space_group": "P-3m1", "lattice_lengths_A": [3.755, 3.755, 6.19], "face": "(0001)", "cells_in_the_ending": 1, "outer_planes_before_relaxing": "Se, Hf at 1.6 Å", "on_the_relaxed_bare_face": "each element's outermost atom lies at a depth of 0.0 Å for Se and 1.6 Å for Hf", "hse06_gap_eV": 1.0, "r2scan_rvv10_gap_without_spin_orbit_coupling_eV": 0.78, "spin_orbit_coupling_included": true, "bare_ionisation_energy_eV": 5.87, "bare_electron_affinity_eV": 4.87}, "film": {"formula": "Rb2Se", "space_group": "Fm-3m", "lattice_lengths_A": [7.993, 7.993, 7.993], "face": "(111)", "cells_in_the_ending": 1, "outer_planes_before_relaxing": "Rb, Se at 1.2 Å, Rb at 2.3 Å", "on_the_relaxed_bare_face": "each element's outermost atom lies at a depth of 0.0 Å for Rb and 1.2 Å for Se", "note": "The lattice lengths are the unstrained crystal's, and the bare levels the strained film's.", "hse06_gap_eV": 2.63, "r2scan_rvv10_gap_without_spin_orbit_coupling_eV": 2.12, "spin_orbit_coupling_included": true, "bare_ionisation_energy_eV": 3.36, "bare_electron_affinity_eV": 0.73}, "fit": "4 cells of Rb₂Se(111) on 9 of HfSe₂(0001), with [01-1] along [11-20], in 109.9 Å² and 156 atoms; the film is strained by −0.4% and −0.4% in the plane and +0.4% along its normal", "values": {"valence_offset_eV": 0.43, "conduction_offset_eV": 2.06, "work_of_separation_J_per_m2": 0.27, "shortest_distance_across_A": 3.33, "interface_dipole_eV": -2.08, "alignment": "staggered (type II), with the lower conduction edge in HfSe₂ and the higher valence edge in Rb₂Se"}, "standard_errors": {}, "definitions": {"valence_offset_eV": "The film's valence edge less the substrate's.", "conduction_offset_eV": "The film's conduction edge less the substrate's.", "work_of_separation_J_per_m2": "The energy to part the interface into two relaxed slabs, with the film still strained.", "shortest_distance_across_A": "The shortest distance between an atom of the substrate and one of the film.", "interface_dipole_eV": "How far joining raises the film's levels against the substrate's, from where a common vacuum level puts them."}, "search": ["the learned potential PET-MAD, with D3's dispersion, relaxed 32 placings, and has a work of separation of 0.43 J/m² for this one", "HfSe₂ ends, before relaxing and in one cell of its face, in Se, Hf at 1.6 Å", "Rb₂Se ends, before relaxing and in one cell of its face, in Rb, Se at 1.2 Å, Rb at 2.3 Å"], "other_endings": [], "bonding": "shortest distance across 3.33 Å (Rb–Se, the film's atom first); contacts within 1.17 times their covalent radii and 0.7 Å of both atoms' shortest: Rb–Se 6.4 per nm² at 3.33–3.58 Å", "structure": {"cell_A": [[11.264, 0.0, 0.0], [-5.632, 9.755, 0.0], [0.0, 0.0, 56.0]], "symbols": "Se Hf Se Se Hf Se Se Hf Se Se Hf Se Se Hf Se Se Hf Se Se Hf Se Se Hf Se Se Hf Se Se Hf Se Se Hf Se Se Hf Se Se Hf Se Se Hf Se Se Hf Se Se Hf Se Se Hf Se Se Hf Se Se Hf Se Se Hf Se Se Hf Se Se Hf Se Se Hf Se Se Hf Se Se Hf Se Se Hf Se Se Hf Se Se Hf Se Se Hf Se Se Hf Se Se Hf Se Se Hf Se Se Hf Se Se Hf Se Se Hf Se Se Hf Se Rb Se Rb Rb Se Rb Rb Se Rb Rb Se Rb Rb Se Rb Rb Se Rb Rb Se Rb Rb Se Rb Rb Se Rb Rb Se Rb Rb Se Rb Rb Se Rb Rb Se Rb Rb Se Rb Rb Se Rb Rb Se Rb", "substrate_atoms": 108, "positions_from_the_learned_potential_A": [[1.87, 1.08, 7.4], [5.63, 9.75, 8.95], [-0.0, 2.17, 10.5], [1.88, 1.08, 13.61], [0.0, 0.0, 15.17], [-0.0, 2.17, 16.72], [1.88, 1.08, 19.8], [0.0, 0.0, 21.36], [-0.0, 2.17, 22.91], [1.88, 1.08, 26.01], [0.0, 0.0, 27.57], [-0.01, 2.18, 29.13], [-0.0, 4.33, 7.4], [9.38, 3.25, 8.95], [-1.88, 5.42, 10.5], [-0.0, 4.34, 13.61], [-1.88, 3.25, 15.17], [-1.88, 5.42, 16.72], [-0.0, 4.34, 19.8], [-1.88, 3.25, 21.36], [-1.88, 5.42, 22.91], [0.02, 4.33, 26.0], [9.39, 3.24, 27.52], [-1.88, 5.42, 29.06], [-1.88, 7.59, 7.4], [7.51, 6.5, 8.95], [-3.76, 8.67, 10.5], [-1.88, 7.59, 13.61], [-3.75, 6.5, 15.17], [-3.75, 8.67, 16.72], [-1.88, 7.59, 19.8], [-3.75, 6.5, 21.36], [-3.75, 8.67, 22.91], [-1.87, 7.6, 26.0], [7.5, 6.51, 27.51], [-3.75, 8.66, 29.12], [5.63, 1.08, 7.4], [-1.88, 9.75, 8.95], [3.75, 2.17, 10.5], [5.63, 1.08, 13.61], [3.75, 0.0, 15.17], [3.75, 2.17, 16.72], [5.63, 1.08, 19.8], [3.75, 0.0, 21.36], [3.75, 2.17, 22.91], [5.64, 1.08, 26.01], [3.76, 0.02, 27.55], [3.76, 2.17, 29.16], [3.75, 4.33, 7.4], [1.87, 3.25, 8.95], [1.88, 5.42, 10.5], [3.75, 4.34, 13.61], [1.88, 3.25, 15.17], [1.88, 5.42, 16.72], [3.75, 4.34, 19.8], [1.88, 3.25, 21.36], [1.88, 5.42, 22.91], [3.76, 4.34, 26.01], [1.89, 3.24, 27.56], [1.87, 5.42, 29.13], [1.87, 7.59, 7.4], [-0.0, 6.5, 8.95], [-0.0, 8.67, 10.5], [1.88, 7.59, 13.61], [-0.0, 6.5, 15.17], [-0.0, 8.67, 16.72], [1.88, 7.59, 19.8], [-0.0, 6.5, 21.36], [-0.0, 8.67, 22.91], [1.89, 7.6, 26.01], [0.01, 6.51, 27.52], [-0.0, 8.66, 29.12], [9.38, 1.08, 7.4], [1.87, 9.75, 8.95], [7.51, 2.17, 10.5], [9.39, 1.08, 13.61], [7.51, 0.0, 15.17], [7.51, 2.17, 16.72], [9.39, 1.08, 19.8], [7.51, 0.0, 21.36], [7.51, 2.17, 22.91], [9.39, 1.06, 26.01], [7.51, 0.0, 27.57], [7.52, 2.18, 29.12], [7.51, 4.33, 7.4], [5.63, 3.25, 8.95], [5.63, 5.42, 10.5], [7.51, 4.34, 13.61], [5.63, 3.25, 15.17], [5.63, 5.42, 16.72], [7.51, 4.34, 19.8], [5.63, 3.25, 21.36], [5.63, 5.42, 22.91], [7.5, 4.33, 26.0], [5.62, 3.24, 27.55], [5.65, 5.42, 29.12], [5.63, 7.59, 7.4], [3.75, 6.5, 8.95], [3.75, 8.67, 10.5], [5.63, 7.59, 13.61], [3.75, 6.5, 15.17], [3.75, 8.67, 16.72], [5.63, 7.59, 19.8], [3.75, 6.5, 21.36], [3.75, 8.67, 22.91], [5.62, 7.6, 26.01], [3.75, 6.5, 27.57], [3.76, 8.67, 29.16], [3.83, 8.67, 48.6], [1.01, 7.05, 47.41], [3.83, 5.42, 46.19], [1.02, 7.04, 43.9], [3.83, 5.42, 42.74], [3.83, 8.67, 41.58], [3.83, 5.42, 39.27], [3.83, 8.67, 38.11], [1.02, 7.04, 36.95], [3.83, 8.67, 34.59], [1.02, 7.05, 33.58], [3.81, 5.44, 32.13], [1.01, 3.79, 48.6], [9.45, 2.17, 47.41], [1.01, 0.54, 46.19], [9.47, 2.17, 43.9], [1.02, 0.54, 42.74], [1.02, 3.79, 41.58], [1.02, 0.54, 39.27], [1.02, 3.79, 38.11], [9.47, 2.17, 36.95], [1.04, 3.78, 34.57], [9.46, 2.15, 33.58], [0.99, 0.54, 32.13], [-1.81, 8.67, 48.6], [6.64, 7.05, 47.41], [-1.8, 5.42, 46.19], [6.65, 7.04, 43.9], [-1.8, 5.42, 42.74], [-1.8, 8.67, 41.58], [-1.8, 5.42, 39.27], [-1.8, 8.67, 38.11], [6.65, 7.04, 36.95], [-1.81, 8.7, 34.57], [6.63, 7.05, 33.58], [-1.8, 5.42, 32.38], [6.64, 3.79, 48.6], [3.82, 2.17, 47.41], [6.64, 0.54, 46.19], [3.83, 2.17, 43.9], [6.65, 0.54, 42.74], [6.65, 3.79, 41.58], [6.65, 0.54, 39.27], [6.65, 3.79, 38.11], [3.83, 2.17, 36.95], [6.61, 3.78, 34.56], [3.82, 2.16, 33.51], [6.66, 0.53, 32.12]], "relaxed_positions_A": [[1.87, 1.08, 7.4], [5.63, 9.75, 8.95], [-0.0, 2.17, 10.5], [1.88, 1.08, 13.61], [0.0, 0.0, 15.17], [0.0, 2.17, 16.72], [1.88, 1.08, 19.8], [0.0, 0.0, 21.36], [0.0, 2.17, 22.91], [1.89, 1.08, 26.01], [0.01, -0.0, 27.57], [-0.01, 2.18, 29.13], [-0.0, 4.33, 7.4], [9.38, 3.25, 8.95], [-1.88, 5.42, 10.5], [0.0, 4.34, 13.61], [-1.88, 3.25, 15.17], [-1.88, 5.42, 16.72], [0.0, 4.34, 19.8], [-1.88, 3.25, 21.36], [-1.88, 5.42, 22.91], [0.03, 4.32, 25.99], [9.39, 3.24, 27.51], [-1.88, 5.42, 29.06], [-1.88, 7.59, 7.4], [7.51, 6.5, 8.95], [-3.76, 8.67, 10.5], [-1.88, 7.59, 13.61], [-3.75, 6.5, 15.17], [-3.75, 8.67, 16.72], [-1.88, 7.59, 19.8], [-3.75, 6.5, 21.36], [-3.75, 8.67, 22.91], [-1.86, 7.6, 25.99], [7.51, 6.5, 27.51], [-3.75, 8.65, 29.12], [5.63, 1.08, 7.4], [-1.88, 9.75, 8.95], [3.75, 2.17, 10.5], [5.63, 1.08, 13.61], [3.75, 0.0, 15.17], [3.75, 2.17, 16.72], [5.63, 1.08, 19.8], [3.75, 0.0, 21.36], [3.75, 2.17, 22.91], [5.65, 1.08, 26.01], [3.76, 0.01, 27.56], [3.76, 2.17, 29.15], [3.75, 4.33, 7.4], [1.87, 3.25, 8.95], [1.88, 5.42, 10.5], [3.75, 4.34, 13.61], [1.88, 3.25, 15.17], [1.88, 5.42, 16.72], [3.75, 4.34, 19.8], [1.88, 3.25, 21.36], [1.88, 5.42, 22.91], [3.76, 4.33, 26.01], [1.89, 3.24, 27.57], [1.86, 5.43, 29.13], [1.87, 7.59, 7.4], [-0.0, 6.5, 8.95], [-0.0, 8.67, 10.5], [1.88, 7.59, 13.61], [0.0, 6.5, 15.17], [0.0, 8.67, 16.72], [1.88, 7.59, 19.8], [0.0, 6.5, 21.36], [0.0, 8.67, 22.91], [1.9, 7.59, 26.0], [0.01, 6.5, 27.52], [-0.0, 8.65, 29.13], [9.38, 1.08, 7.4], [1.87, 9.75, 8.95], [7.51, 2.17, 10.5], [9.39, 1.08, 13.61], [7.51, 0.0, 15.17], [7.51, 2.17, 16.72], [9.39, 1.08, 19.8], [7.51, 0.0, 21.36], [7.51, 2.17, 22.91], [9.4, 1.06, 26.0], [7.51, -0.0, 27.57], [7.53, 2.18, 29.12], [7.51, 4.33, 7.4], [5.63, 3.25, 8.95], [5.63, 5.42, 10.5], [7.51, 4.34, 13.61], [5.63, 3.25, 15.17], [5.63, 5.42, 16.72], [7.51, 4.34, 19.8], [5.63, 3.25, 21.36], [5.63, 5.42, 22.91], [7.51, 4.32, 25.99], [5.63, 3.24, 27.56], [5.66, 5.42, 29.12], [5.63, 7.59, 7.4], [3.75, 6.5, 8.95], [3.75, 8.67, 10.5], [5.63, 7.59, 13.61], [3.75, 6.5, 15.17], [3.75, 8.67, 16.72], [5.63, 7.59, 19.8], [3.75, 6.5, 21.36], [3.75, 8.67, 22.91], [5.63, 7.59, 26.0], [3.76, 6.5, 27.57], [3.76, 8.67, 29.16], [3.82, 8.67, 48.6], [1.0, 7.05, 47.41], [3.83, 5.42, 46.19], [1.02, 7.04, 43.9], [3.83, 5.42, 42.74], [3.83, 8.67, 41.58], [3.83, 5.42, 39.26], [3.83, 8.67, 38.1], [1.02, 7.04, 36.95], [3.83, 8.67, 34.61], [1.02, 7.05, 33.54], [3.81, 5.43, 32.13], [1.01, 3.79, 48.6], [9.45, 2.17, 47.41], [1.01, 0.54, 46.19], [9.46, 2.16, 43.9], [1.02, 0.54, 42.74], [1.02, 3.79, 41.58], [1.02, 0.54, 39.26], [1.02, 3.79, 38.1], [9.46, 2.16, 36.95], [1.04, 3.77, 34.6], [9.46, 2.15, 33.54], [1.0, 0.54, 32.13], [-1.81, 8.67, 48.6], [6.64, 7.05, 47.41], [-1.81, 5.42, 46.19], [6.65, 7.04, 43.9], [-1.8, 5.42, 42.74], [-1.8, 8.67, 41.58], [-1.8, 5.42, 39.26], [-1.8, 8.67, 38.1], [6.65, 7.04, 36.95], [-1.81, 8.7, 34.6], [6.63, 7.05, 33.54], [-1.8, 5.42, 32.4], [6.64, 3.79, 48.6], [3.82, 2.17, 47.41], [6.64, 0.54, 46.19], [3.83, 2.16, 43.9], [6.65, 0.54, 42.74], [6.65, 3.79, 41.58], [6.65, 0.54, 39.26], [6.65, 3.79, 38.1], [3.83, 2.16, 36.95], [6.62, 3.78, 34.59], [3.83, 2.16, 33.49], [6.66, 0.52, 32.13]], "largest_force_eV_per_A": 0.024}, "run_times": ["structure search with the learned potential PET-MAD and D3 (156 atoms): 209 s on 16 vCPUs (AMD EPYC).", "r²SCAN+rVV10 potentials and edges of a bulk crystal in our DFT code, 2 runs (3 atoms): 3 to 5 s each on 16 vCPUs (AMD EPYC).", "HSE06 band edges of a bulk crystal in our DFT code, 2 runs (3 atoms): 5 to 6 s each on 16 vCPUs (AMD EPYC).", "r²SCAN+rVV10 relaxation of a slab in our DFT code, 3 runs (48 to 156 atoms): 64 to 776 s each on 16 vCPUs (Intel Xeon).", "r²SCAN+rVV10 single point of a slab in our DFT code, 3 runs (48 to 156 atoms): 24 to 531 s each on 16 vCPUs (Intel Xeon)."]}